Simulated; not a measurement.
{"formula": "Re3Te4Br", "space_group": "P-1", "property": "orbital make-up of the electronic states", "method": {"name": "r²SCAN+rVV10, with Löwdin's projections of the states", "program": "our DFT code", "known_error": "In our tests on 61 crystals, our DFT code and VASP agreed within 0.05 eV on a centre and 1 point on a share nine times in ten, but another choice of orbitals often changes a share by 10 to 60% of itself, and typically moves a centre by 0.1 eV, or by 0.3 for an early metal's d and 0.7 for a metal's p."}, "notes": ["Our DFT code projects the states on free atoms' orbitals, made orthogonal by Löwdin's method, and our own script averages over energy, so counts and shares are approximate.", "A shell's centre is the mean energy of the middle 80% of its filled states, over all its element's atoms, and its marks are the means around their 10% and 90% points. Its count includes its share of the bonds, so a formally empty shell has one too.", "Energies are from the valence-band top, and states are counted down to −12 eV, or −17 for Te 5s, Te 5p and Br 4p. A shell may have gaps between its marks, so its centre is a mean and needn't be a level. Weight in a distant band can pull a mark far out, and the centre too.", "The shares of the highest filled and the lowest empty state are means over any states that are degenerate with them. Those within 0.3 eV can differ, since a flatter band nearby can outweigh that state.", "The rest of the states lies in shells that aren't named, such as most elements' outer s, or in no orbital, as between the atoms. Most metals' empty p shells aren't projected on, so their neighbours' counts and shares take in part of that weight.", "These states are calculated without spin–orbit coupling, which would split Br 4p, Re 5d and Te 5p.", "The remaining notes are on the crystal's structure and ground state.", "Without spin–orbit coupling, a narrow gap in r²SCAN+rVV10 of a compound of Sb, Te, Hg or Tl can be too wide as well as too narrow.", "With spin–orbit coupling a gap in r²SCAN+rVV10 is usually too narrow, so it needn't be nearer the real one than the gap without."], "values": {"filled_shells": {"Re 5d": {"electrons_per_atom": 5.9, "centre_eV": -3.38, "lower_mark_eV": null, "upper_mark_eV": -1.1}, "Te 5s": {"electrons_per_atom": 1.8, "centre_eV": -11.47, "lower_mark_eV": -12.7, "upper_mark_eV": -6.2}, "Te 5p": {"electrons_per_atom": 4.1, "centre_eV": -3.26, "lower_mark_eV": -5.9, "upper_mark_eV": -0.9}, "Br 4p": {"electrons_per_atom": 5.4, "centre_eV": -2.67, "lower_mark_eV": -4.6, "upper_mark_eV": -0.8}}, "shares_within_0.3_eV_of_the_valence_band_top_percent": {"Te 5p": 54, "Re 5d": 28, "Br 4p": 14, "Te 5s": 1, "the rest": 3}, "shares_within_0.3_eV_of_the_conduction_band_bottom_percent": {"Re 5d": 70, "Te 5p": 20, "Te 5s": 3, "Br 4p": 2, "the rest": 5}, "shares_of_the_highest_filled_state_percent": {"Te 5p": 64, "Br 4p": 17, "Re 5d": 16, "Te 5s": 1, "the rest": 2}, "shares_of_the_lowest_empty_state_percent": {"Re 5d": 71, "Te 5p": 21, "Te 5s": 2, "Br 4p": 1, "the rest": 5}}, "structure": {"cell": {"a": 7.015, "b": 7.045, "c": 9.316, "alpha": 77.57, "beta": 70.42, "gamma": 85.89}, "sites": [["Re", "2i", 0.1064, 0.2566, 0.4653], ["Re", "2i", 0.1536, 0.6218, 0.2935], ["Re", "2i", 0.212, 0.538, 0.5702], ["Te", "2i", 0.0535, 0.3324, 0.1832], ["Te", "2i", 0.1714, 0.1729, 0.7424], ["Te", "2i", 0.2824, 0.9028, 0.3976], ["Te", "2i", 0.4827, 0.4072, 0.3124], ["Br", "2i", 0.3566, 0.7872, 0.0169]], "relaxed_in": "r²SCAN+rVV10", "starting_structure": "a guess, made by putting other elements into another crystal's structure, and relaxing or resizing it with learned potentials"}, "ground_state": {"method": "r²SCAN+rVV10", "program": "our DFT code", "energy_above_hull_meV_per_atom": 0, "magnetic_order": "none"}, "notes_on_the_results": {"notes": ["Part of Re 5d lies far down, among the s bands, which pull its lower mark down to −6.2 eV, so that isn't given as a value."]}, "run_times": {"this_property": ["Our DFT code, r²SCAN+rVV10 single point with density of states (16 atoms, 100 k-points, 504-point k-mesh for the density of states): 2.0 min on 16 vCPUs (Intel Xeon)."]}}